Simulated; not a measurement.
{"series": "Thermal ALD on Co(0001) from Co(EtCp)2", "what_changes": "the co-reactant", "about": "These values are gathered from the members' own records, and the series may have further members that aren't given here. A pair of members is compared in the methods that have both. The methods disagree on it if two put it in opposite orders, each by more than any stated margin, and it's otherwise too close to tell if one is within that margin. Signs are counted likewise. A percentage is null where the mean size is within the margin. Agreement between methods doesn't show that they're right.", "quantities": [{"quantity": "the lowest temperature at which the film grows, limited or not, in K", "methods_and_checks": ["Our own mean-field simulations of thermal ALD on one face of the film, every 25 °C from 50 to 650 °C, with rate constants from plane-wave DFT: rev-vdW-DF2's structures and vibrations, and each functional's single points. Doses are 10 Pa of the precursor for 2 s and 100 Pa of each co-reactant for 10 s. optB88-vdW is close kin to rev-vdW-DF2, and RPBE has no dispersion, which can give a molecule a false barrier to landing. The model has only the film's own surface and buries free carbon only where a quantity says so, so it can miss the decomposition that ends a real window. It assumes that by-products never return, so that an uphill cycle can run, that a dose of Si or B limits itself, and that just one layer of a compound film can react in a cycle, and mixes freely. It also assumes that H and a co-reactant's own species don't crowd the precursor's, though in DFT's layers they do. Many windows rest on that, so a note gives rev-vdW-DF2's value with shared crowding where it differs. Each cycle has its own list of steps, whose choice can change a carbon-bearing precursor's growth hundreds of times, and decide whether there is any. A full layer can jam, since a step's products need their whole size in it, which can give a false lack of growth. Growth can be very sensitive to those sizes: making one residue 7% smaller cut one cycle's a hundredfold, and giving fragments that differ only in H their own sizes, in place of one, moved some onsets by over 200 K, in several functionals alike. Growth counts as the film's where it's near its composition, the precursor doesn't go on depositing with its residues, and no one foreign solid stays favoured, with over one atom a nm² of its foreign elements on the face, through all the doses (in unlimited growth, the precursor's) of the last cycle, or of most of the last ones where they swing. One usually is after some dose, so a real film may be impure. Growth doesn't count as self-limited where a longer dose of the precursor, or of a co-reactant with Al or Zn, was found to raise the deposit steeply, to several layers. All four functionals put every checked deposition from a halide, a carbonyl or RuO4 too far uphill, by about half of its enthalpy's mean size, so a lack of growth, or etching, may be false even where they agree. This model missed our pass mark against published processes (70% of each outcome right, and temperatures within 50 K, better than guessing their median and 75% in order). So did an earlier version, whose cases guided its changes. It ran at its own doses, on flat faces, and is fitted to no case, but wasn't built blind to any. Growth counted, self-limited or not, at any temperature that the paper tried, unless one foreign solid stayed favoured. The figures are rev-vdW-DF2's. Its new cases are too few for a pass. Of 6 processes that grew the metal, it grew it in 3, but all of those are just old cases with one more dose. In 6 that grew an oxide or a nitride, it grew no metal, but nothing else either. For 7 precursors, its temperatures of decomposition were a mean 219 K from the published ones (42% of the absolute temperature; +162 K with its sign), or 120 K (23%; +40 K) if their carbon can become graphite, against 85 K for guessing their median. Many of the published ones are only upper bounds, and one is disputed. On the old cases, which are no test of the changes, it grew the metal in 19 of the 24 that did (RPBE in 4, and rev-vdW-DF2 in 2 if every adsorbate crowds every other), and wrongly in 3 of the 11 that didn't. It was off by 78 K (16%; +58 K) in 18 lowest reported temperatures of growth, against 47 K for guessing, and by 267 K (50%; +255 K) in 8 of decomposition, or 126 K (24%; +37 K) with graphite, against 86 K. Temperatures outside 50 to 650 °C count as those ends, and without graphite 9 of the 15 precursors didn't decompose below 650 °C. Most of the processes that grew the metal burn the ligands of Ru, Rh or Ir, and none confirms the model's growth from a chloride, or of a silicide or an aluminide. The model also missed our pass mark on published processes for Co, Cu, Ni, Pt, W and four nitrides, with no silicide or aluminide among them. They were listed beforehand, but the model was then changed after runs on closely related cycles, and a few weren't calculated. In rev-vdW-DF2 it grew the metal in 13 of 15 that did (7 if every adsorbate crowds every other, and 4 in RPBE), though two of those were only a Cu precursor's own decomposition. The count stayed at 13 until more of nitrogen's steps were added, which made it 14, but that came after these results had been seen, so the gain is no test. It grew the metal in just 2 of 12 more that had been set aside as poorer tests. It grew a conducting nitride in 2 of 10 that did, and only from 450 °C. Of 28 that gave an oxide, another nitride or nothing, it wrongly grew the conductor in 11 (4 with that crowding), and nothing in 14. With O₂ or O₃ as the only co-reactant, all 12 processes of Co, Cu, Ni and W really gave oxides, but it gave the metal in 7. It was off by a mean 122 K (23% of the absolute temperature; +89 K with its sign) in 11 lowest reported temperatures of growth, most of all on the nitrides, against 79 K for guessing their median. In 11 temperatures of decomposition, many only bounds and none on Cu or Ni, it was off by 264 K (51%; +264 K), or 135 K (26%; +84 K) with graphite, against 66 K. Those figures count as 650 °C the 2 that didn't grow below that, and the 7 that didn't decompose (1 with graphite)."], "members": [{"member": "(CH3)2NNH2", "note": "None up to 923 K in rev-vdW-DF2, r²SCAN+rVV10, optB88-vdW and RPBE. The precursor's carbon has no sink in the model's main runs, so any that stays shuts the face, and limits the growth by assumption. A lack of deposition by the precursor alone, or a window's upper end, is therefore no sign that it's stable. In the other limit, if its carbon can also become graphite with no barrier, which may be too easy, the precursor alone first goes on depositing at 200 °C in rev-vdW-DF2. Only bare C atoms and chains become graphite, so any other fragments can jam the face, and delay that by over 100 K. Near or below the simulated amounts of C*, DFT's layers rebuild the face or react, so their saturation is unsure, and a real face may go on reacting."}, {"member": "(CH3)3CNH2", "note": "None up to 923 K in rev-vdW-DF2, r²SCAN+rVV10, optB88-vdW and RPBE. The precursor's carbon has no sink in the model's main runs, so any that stays shuts the face, and limits the growth by assumption. A lack of deposition by the precursor alone, or a window's upper end, is therefore no sign that it's stable. In the other limit, if its carbon can also become graphite with no barrier, which may be too easy, the precursor alone first goes on depositing at 200 °C in rev-vdW-DF2. Only bare C atoms and chains become graphite, so any other fragments can jam the face, and delay that by over 100 K. Near or below the simulated amounts of C*, DFT's layers rebuild the face or react, so their saturation is unsure, and a real face may go on reacting."}, {"member": "CH3CH(CH3)OH", "note": "None up to 923 K in rev-vdW-DF2, r²SCAN+rVV10, optB88-vdW and RPBE. With no Hubbard U, rev-vdW-DF2 forms CoO from its elements with a static energy of -1.58 eV, 32% less in size than r²SCAN+rVV10's -2.33, so it may miss an oxide. The precursor's carbon has no sink in the model's main runs, so any that stays shuts the face, and limits the growth by assumption. A lack of deposition by the precursor alone, or a window's upper end, is therefore no sign that it's stable. In the other limit, if its carbon can also become graphite with no barrier, which may be too easy, the precursor alone first goes on depositing at 200 °C in rev-vdW-DF2. Only bare C atoms and chains become graphite, so any other fragments can jam the face, and delay that by over 100 K. Near or below the simulated amounts of C*, DFT's layers rebuild the face or react, so their saturation is unsure, and a real face may go on reacting."}, {"member": "CH3CH2I and then H2", "note": "None up to 923 K in RPBE. With shared crowding, 648 K. The cycles already deposit from 473 K in rev-vdW-DF2 (solid C), 498 K in r²SCAN+rVV10 (solid C) and 498 K in optB88-vdW (solid C), and only the favouring of that solid keeps this from counting. How much of it would form wasn't calculated. At 350 °C rev-vdW-DF2 favours solid C after Co(EtCp)2, by 0.90 eV an atom; and C after CH3CH2I, by 0.97 eV an atom. The model keeps such atoms on top, for another dose to remove, so a real film may be less pure, or that solid. The precursor's carbon has no sink in the model's main runs, so any that stays shuts the face, and limits the growth by assumption. A lack of deposition by the precursor alone, or a window's upper end, is therefore no sign that it's stable. In the other limit, if its carbon can also become graphite with no barrier, which may be too easy, the precursor alone first goes on depositing at 200 °C in rev-vdW-DF2. Only bare C atoms and chains become graphite, so any other fragments can jam the face, and delay that by over 100 K. Up to 400 °C the film is etched as CoI2 in only some functionals (325 to 350 °C in r²SCAN+rVV10; 350 to 400 °C in RPBE), so that may be their error. Near or below the simulated amounts of C*, DFT's layers rebuild the face or react, so their saturation is unsure, and a real face may go on reacting.", "rev-vdW-DF2": 573.0, "r²SCAN+rVV10": 648.0, "optB88-vdW": 548.0}, {"member": "CH3CH2OH", "note": "None up to 923 K in rev-vdW-DF2, r²SCAN+rVV10, optB88-vdW and RPBE. With no Hubbard U, rev-vdW-DF2 forms CoO from its elements with a static energy of -1.58 eV, 32% less in size than r²SCAN+rVV10's -2.33, so it may miss an oxide. The precursor's carbon has no sink in the model's main runs, so any that stays shuts the face, and limits the growth by assumption. A lack of deposition by the precursor alone, or a window's upper end, is therefore no sign that it's stable. In the other limit, if its carbon can also become graphite with no barrier, which may be too easy, the precursor alone first goes on depositing at 200 °C in rev-vdW-DF2. Only bare C atoms and chains become graphite, so any other fragments can jam the face, and delay that by over 100 K. Near or below the simulated amounts of C*, DFT's layers rebuild the face or react, so their saturation is unsure, and a real face may go on reacting."}, {"member": "CH3OH", "note": "None up to 923 K in rev-vdW-DF2, r²SCAN+rVV10, optB88-vdW and RPBE. With no Hubbard U, rev-vdW-DF2 forms CoO from its elements with a static energy of -1.58 eV, 32% less in size than r²SCAN+rVV10's -2.33, so it may miss an oxide. The precursor's carbon has no sink in the model's main runs, so any that stays shuts the face, and limits the growth by assumption. A lack of deposition by the precursor alone, or a window's upper end, is therefore no sign that it's stable. In the other limit, if its carbon can also become graphite with no barrier, which may be too easy, the precursor alone first goes on depositing at 200 °C in rev-vdW-DF2. Only bare C atoms and chains become graphite, so any other fragments can jam the face, and delay that by over 100 K. Near or below the simulated amounts of C*, DFT's layers rebuild the face or react, so their saturation is unsure, and a real face may go on reacting."}, {"member": "H2", "note": "None up to 923 K in RPBE. With shared crowding, 523 K. The cycles already deposit from 473 K in rev-vdW-DF2 (solid C), 523 K in r²SCAN+rVV10 (solid C) and 473 K in optB88-vdW (solid C), and only the favouring of that solid keeps this from counting. How much of it would form wasn't calculated. At 350 °C rev-vdW-DF2 favours solid C after Co(EtCp)2, by 0.90 eV an atom. The model keeps such atoms on top, for another dose to remove, so a real film may be less pure, or that solid. The precursor's carbon has no sink in the model's main runs, so any that stays shuts the face, and limits the growth by assumption. A lack of deposition by the precursor alone, or a window's upper end, is therefore no sign that it's stable. In the other limit, if its carbon can also become graphite with no barrier, which may be too easy, the precursor alone first goes on depositing at 200 °C in rev-vdW-DF2. Only bare C atoms and chains become graphite, so any other fragments can jam the face, and delay that by over 100 K. Near or below the simulated amounts of C*, DFT's layers rebuild the face or react, so their saturation is unsure, and a real face may go on reacting.", "rev-vdW-DF2": 573.0, "r²SCAN+rVV10": 648.0, "optB88-vdW": 548.0}, {"member": "H2O", "note": "None up to 923 K in RPBE. With shared crowding, none. The cycles already deposit from 523 K in r²SCAN+rVV10 (solid C) and 498 K in optB88-vdW (solid C), and only the favouring of that solid keeps this from counting. How much of it would form wasn't calculated. At 325 °C rev-vdW-DF2 favours solid C after Co(EtCp)2, by 0.73 eV an atom; and Co3O4 after H2O, by 0.27 eV an atom. The model keeps such atoms on top, for another dose to remove, so a real film may be less pure, or that solid. With no Hubbard U, rev-vdW-DF2 forms CoO from its elements with a static energy of -1.58 eV, 32% less in size than r²SCAN+rVV10's -2.33, so it may miss an oxide. The precursor's carbon has no sink in the model's main runs, so any that stays shuts the face, and limits the growth by assumption. A lack of deposition by the precursor alone, or a window's upper end, is therefore no sign that it's stable. In the other limit, if its carbon can also become graphite with no barrier, which may be too easy, the precursor alone first goes on depositing at 200 °C in rev-vdW-DF2. Only bare C atoms and chains become graphite, so any other fragments can jam the face, and delay that by over 100 K. At 250 °C in rev-vdW-DF2 the cycles don't settle, but swing, and their mean is given. Such swings need the model's uniform layer, and may not be real. Near or below the simulated amounts of C*, DFT's layers rebuild the face or react, so their saturation is unsure, and a real face may go on reacting.", "rev-vdW-DF2": 523.0, "r²SCAN+rVV10": 623.0, "optB88-vdW": 573.0}, {"member": "H2O2", "note": "None up to 923 K in RPBE. With shared crowding, none. The cycles already deposit from 548 K in r²SCAN+rVV10 (solid C) and 498 K in optB88-vdW (solid C), and only the favouring of that solid keeps this from counting. How much of it would form wasn't calculated. At 325 °C rev-vdW-DF2 favours solid C after Co(EtCp)2, by 0.71 eV an atom; and Co3O4 after H2O2, by 0.18 eV an atom. The model keeps such atoms on top, for another dose to remove, so a real film may be less pure, or that solid. With no Hubbard U, rev-vdW-DF2 forms CoO from its elements with a static energy of -1.58 eV, 32% less in size than r²SCAN+rVV10's -2.33, so it may miss an oxide. The precursor's carbon has no sink in the model's main runs, so any that stays shuts the face, and limits the growth by assumption. A lack of deposition by the precursor alone, or a window's upper end, is therefore no sign that it's stable. In the other limit, if its carbon can also become graphite with no barrier, which may be too easy, the precursor alone first goes on depositing at 200 °C in rev-vdW-DF2. Only bare C atoms and chains become graphite, so any other fragments can jam the face, and delay that by over 100 K. At 250 °C in rev-vdW-DF2 the cycles don't settle, but swing, and their mean is given. Such swings need the model's uniform layer, and may not be real. Near or below the simulated amounts of C*, DFT's layers rebuild the face or react, so their saturation is unsure, and a real face may go on reacting.", "rev-vdW-DF2": 523.0, "r²SCAN+rVV10": 623.0, "optB88-vdW": 573.0}, {"member": "HCHO", "note": "None up to 923 K in rev-vdW-DF2, r²SCAN+rVV10, optB88-vdW and RPBE. The cycles already deposit from 473 K in rev-vdW-DF2 (solid C), 498 K in r²SCAN+rVV10 (solid C) and 448 K in optB88-vdW (solid C), and only the favouring of that solid keeps this from counting. How much of it would form wasn't calculated. With no Hubbard U, rev-vdW-DF2 forms CoO from its elements with a static energy of -1.58 eV, 32% less in size than r²SCAN+rVV10's -2.33, so it may miss an oxide. The precursor's carbon has no sink in the model's main runs, so any that stays shuts the face, and limits the growth by assumption. A lack of deposition by the precursor alone, or a window's upper end, is therefore no sign that it's stable. In the other limit, if its carbon can also become graphite with no barrier, which may be too easy, the precursor alone first goes on depositing at 200 °C in rev-vdW-DF2. Only bare C atoms and chains become graphite, so any other fragments can jam the face, and delay that by over 100 K. Near or below the simulated amounts of C*, DFT's layers rebuild the face or react, so their saturation is unsure, and a real face may go on reacting."}, {"member": "HCOOH", "note": "None up to 923 K in RPBE. With shared crowding, 723 K. The cycles already deposit from 573 K in rev-vdW-DF2 (solid C), 573 K in r²SCAN+rVV10 (solid C) and 548 K in optB88-vdW (solid C), and only the favouring of that solid keeps this from counting. How much of it would form wasn't calculated. At 375 °C rev-vdW-DF2 favours solid C after Co(EtCp)2, by 0.91 eV an atom. The model keeps such atoms on top, for another dose to remove, so a real film may be less pure, or that solid. With no Hubbard U, rev-vdW-DF2 forms CoO from its elements with a static energy of -1.58 eV, 32% less in size than r²SCAN+rVV10's -2.33, so it may miss an oxide. The precursor's carbon has no sink in the model's main runs, so any that stays shuts the face, and limits the growth by assumption. A lack of deposition by the precursor alone, or a window's upper end, is therefore no sign that it's stable. In the other limit, if its carbon can also become graphite with no barrier, which may be too easy, the precursor alone first goes on depositing at 200 °C in rev-vdW-DF2. Only bare C atoms and chains become graphite, so any other fragments can jam the face, and delay that by over 100 K. At 350 °C in r²SCAN+rVV10 the cycles don't settle, but swing, and their mean is given. Such swings need the model's uniform layer, and may not be real. Near or below the simulated amounts of C*, DFT's layers rebuild the face or react, so their saturation is unsure, and a real face may go on reacting.", "rev-vdW-DF2": 598.0, "r²SCAN+rVV10": 723.0, "optB88-vdW": 598.0}, {"member": "HI and then H2", "note": "None up to 923 K in r²SCAN+rVV10 and RPBE. With shared crowding, none. The cycles already deposit from 473 K in rev-vdW-DF2 (solid C), 523 K in r²SCAN+rVV10 (solid C) and 473 K in optB88-vdW (solid C), and only the favouring of that solid keeps this from counting. How much of it would form wasn't calculated. At 350 °C rev-vdW-DF2 favours solid C after Co(EtCp)2, by 0.90 eV an atom; and C after HI, by 0.70 eV an atom. The model keeps such atoms on top, for another dose to remove, so a real film may be less pure, or that solid. The precursor's carbon has no sink in the model's main runs, so any that stays shuts the face, and limits the growth by assumption. A lack of deposition by the precursor alone, or a window's upper end, is therefore no sign that it's stable. In the other limit, if its carbon can also become graphite with no barrier, which may be too easy, the precursor alone first goes on depositing at 200 °C in rev-vdW-DF2. Only bare C atoms and chains become graphite, so any other fragments can jam the face, and delay that by over 100 K. Up to 400 °C the film is etched as CoI2 in only some functionals (350 to 400 °C in r²SCAN+rVV10; 250 to 400 °C in RPBE), so that may be their error. Near or below the simulated amounts of C*, DFT's layers rebuild the face or react, so their saturation is unsure, and a real face may go on reacting.", "rev-vdW-DF2": 573.0, "optB88-vdW": 548.0}, {"member": "N2O", "note": "None up to 923 K in RPBE. With shared crowding, none. The cycles already deposit from 498 K in rev-vdW-DF2 (solid C), 523 K in r²SCAN+rVV10 (solid C) and 498 K in optB88-vdW (solid C), and only the favouring of that solid keeps this from counting. How much of it would form wasn't calculated. At 350 °C rev-vdW-DF2 favours solid C after Co(EtCp)2, by 0.72 eV an atom; and Co3O4 after N2O, by 0.19 eV an atom. The model keeps such atoms on top, for another dose to remove, so a real film may be less pure, or that solid. With no Hubbard U, rev-vdW-DF2 forms CoO from its elements with a static energy of -1.58 eV, 32% less in size than r²SCAN+rVV10's -2.33, so it may miss an oxide. The precursor's carbon has no sink in the model's main runs, so any that stays shuts the face, and limits the growth by assumption. A lack of deposition by the precursor alone, or a window's upper end, is therefore no sign that it's stable. In the other limit, if its carbon can also become graphite with no barrier, which may be too easy, the precursor alone first goes on depositing at 200 °C in rev-vdW-DF2. Only bare C atoms and chains become graphite, so any other fragments can jam the face, and delay that by over 100 K. Near or below the simulated amounts of C*, DFT's layers rebuild the face or react, so their saturation is unsure, and a real face may go on reacting.", "rev-vdW-DF2": 548.0, "r²SCAN+rVV10": 623.0, "optB88-vdW": 573.0}, {"member": "NH3", "note": "None up to 923 K in RPBE. With shared crowding, 698 K. The cycles already deposit from 573 K in rev-vdW-DF2 (solid C), 623 K in r²SCAN+rVV10 (solid C) and 573 K in optB88-vdW (solid C), and only the favouring of that solid keeps this from counting. How much of it would form wasn't calculated. At 375 °C rev-vdW-DF2 favours solid C after Co(EtCp)2, by 0.74 eV an atom. The model keeps such atoms on top, for another dose to remove, so a real film may be less pure, or that solid. The precursor's carbon has no sink in the model's main runs, so any that stays shuts the face, and limits the growth by assumption. A lack of deposition by the precursor alone, or a window's upper end, is therefore no sign that it's stable. In the other limit, if its carbon can also become graphite with no barrier, which may be too easy, the precursor alone first goes on depositing at 200 °C in rev-vdW-DF2. Only bare C atoms and chains become graphite, so any other fragments can jam the face, and delay that by over 100 K. Near or below the simulated amounts of C*, DFT's layers rebuild the face or react, so their saturation is unsure, and a real face may go on reacting.", "rev-vdW-DF2": 648.0, "r²SCAN+rVV10": 673.0, "optB88-vdW": 648.0}, {"member": "NH3 and then H2", "note": "None up to 923 K in RPBE. With shared crowding, 598 K. The cycles already deposit from 473 K in rev-vdW-DF2 (solid C), 523 K in r²SCAN+rVV10 (solid C) and 473 K in optB88-vdW (solid C), and only the favouring of that solid keeps this from counting. How much of it would form wasn't calculated. At 350 °C rev-vdW-DF2 favours solid C after Co(EtCp)2, by 0.90 eV an atom; and C after NH3, by 0.58 eV an atom. The model keeps such atoms on top, for another dose to remove, so a real film may be less pure, or that solid. The precursor's carbon has no sink in the model's main runs, so any that stays shuts the face, and limits the growth by assumption. A lack of deposition by the precursor alone, or a window's upper end, is therefore no sign that it's stable. In the other limit, if its carbon can also become graphite with no barrier, which may be too easy, the precursor alone first goes on depositing at 200 °C in rev-vdW-DF2. Only bare C atoms and chains become graphite, so any other fragments can jam the face, and delay that by over 100 K. Near or below the simulated amounts of C*, DFT's layers rebuild the face or react, so their saturation is unsure, and a real face may go on reacting.", "rev-vdW-DF2": 573.0, "r²SCAN+rVV10": 648.0, "optB88-vdW": 548.0}, {"member": "O2", "note": "None up to 923 K in RPBE. With shared crowding, none. The cycles already deposit from 523 K in rev-vdW-DF2 (solid Co3O4), 498 K in r²SCAN+rVV10 (solid Co3O4) and 523 K in optB88-vdW (solid Co3O4), and only the favouring of that solid keeps this from counting. How much of it would form wasn't calculated. At 350 °C rev-vdW-DF2 favours solid C after Co(EtCp)2, by 0.72 eV an atom; and Co3O4 after O2, by 0.69 eV an atom. The model keeps such atoms on top, for another dose to remove, so a real film may be less pure, or that solid. With O2 or O3 alone, all 12 checked published processes of Co, Cu, Ni and W gave oxides, which can't grow in these cycles, so the growth of metallic Co is probably false. With no Hubbard U, rev-vdW-DF2 forms CoO from its elements with a static energy of -1.58 eV, 32% less in size than r²SCAN+rVV10's -2.33, so it may miss an oxide. The precursor's carbon has no sink in the model's main runs, so any that stays shuts the face, and limits the growth by assumption. A lack of deposition by the precursor alone, or a window's upper end, is therefore no sign that it's stable. In the other limit, if its carbon can also become graphite with no barrier, which may be too easy, the precursor alone first goes on depositing at 200 °C in rev-vdW-DF2. Only bare C atoms and chains become graphite, so any other fragments can jam the face, and delay that by over 100 K. CoO leaves as fast as its vapour pressure in the model allows at 650 °C in RPBE. That rate is an upper bound, and the pressure can be several powers of ten off, so any etching, onset or end of growth there is unsure. Near or below the simulated amounts of C*, DFT's layers rebuild the face or react, so their saturation is unsure, and a real face may go on reacting.", "rev-vdW-DF2": 548.0, "r²SCAN+rVV10": 648.0, "optB88-vdW": 573.0}, {"member": "O2 and then CH3OH", "note": "None up to 923 K in RPBE. With shared crowding, none. The cycles already deposit from 423 K in r²SCAN+rVV10 (solid C), and only the favouring of that solid keeps this from counting. How much of it would form wasn't calculated. At 300 °C rev-vdW-DF2 favours solid C after Co(EtCp)2, by 0.85 eV an atom; and Co3O4 after O2, by 0.73 eV an atom; and C after CH3OH, by 0.45 eV an atom. The model keeps such atoms on top, for another dose to remove, so a real film may be less pure, or that solid. With no Hubbard U, rev-vdW-DF2 forms CoO from its elements with a static energy of -1.58 eV, 32% less in size than r²SCAN+rVV10's -2.33, so it may miss an oxide. The precursor's carbon has no sink in the model's main runs, so any that stays shuts the face, and limits the growth by assumption. A lack of deposition by the precursor alone, or a window's upper end, is therefore no sign that it's stable. In the other limit, if its carbon can also become graphite with no barrier, which may be too easy, the precursor alone first goes on depositing at 200 °C in rev-vdW-DF2. Only bare C atoms and chains become graphite, so any other fragments can jam the face, and delay that by over 100 K. CoO leaves as fast as its vapour pressure in the model allows at 650 °C in RPBE. That rate is an upper bound, and the pressure can be several powers of ten off, so any etching, onset or end of growth there is unsure. Near or below the simulated amounts of C*, DFT's layers rebuild the face or react, so their saturation is unsure, and a real face may go on reacting.", "rev-vdW-DF2": 473.0, "r²SCAN+rVV10": 448.0, "optB88-vdW": 448.0}, {"member": "O2 and then H2", "note": "None up to 923 K in RPBE. With shared crowding, 573 K. The cycles already deposit from 398 K in rev-vdW-DF2 (solid C), 423 K in r²SCAN+rVV10 (solid C) and 423 K in optB88-vdW (solid C), and only the favouring of that solid keeps this from counting. How much of it would form wasn't calculated. At 275 °C rev-vdW-DF2 favours solid C after Co(EtCp)2, by 0.79 eV an atom; and Co3O4 after O2, by 0.75 eV an atom. The model keeps such atoms on top, for another dose to remove, so a real film may be less pure, or that solid. With no Hubbard U, rev-vdW-DF2 forms CoO from its elements with a static energy of -1.58 eV, 32% less in size than r²SCAN+rVV10's -2.33, so it may miss an oxide. The precursor's carbon has no sink in the model's main runs, so any that stays shuts the face, and limits the growth by assumption. A lack of deposition by the precursor alone, or a window's upper end, is therefore no sign that it's stable. In the other limit, if its carbon can also become graphite with no barrier, which may be too easy, the precursor alone first goes on depositing at 200 °C in rev-vdW-DF2. Only bare C atoms and chains become graphite, so any other fragments can jam the face, and delay that by over 100 K. CoO leaves as fast as its vapour pressure in the model allows at 650 °C in RPBE. That rate is an upper bound, and the pressure can be several powers of ten off, so any etching, onset or end of growth there is unsure. Near or below the simulated amounts of C*, DFT's layers rebuild the face or react, so their saturation is unsure, and a real face may go on reacting.", "rev-vdW-DF2": 423.0, "r²SCAN+rVV10": 448.0, "optB88-vdW": 448.0}, {"member": "O2 and then NH3", "note": "None up to 923 K in RPBE. With shared crowding, 848 K. The cycles already deposit from 523 K in rev-vdW-DF2 (solid Co3O4), 498 K in r²SCAN+rVV10 (solid Co3O4) and 523 K in optB88-vdW (solid Co3O4), and only the favouring of that solid keeps this from counting. How much of it would form wasn't calculated. At 350 °C rev-vdW-DF2 favours solid C after Co(EtCp)2, by 0.72 eV an atom; and Co3O4 after O2, by 0.69 eV an atom; and Co3O4 after NH3, by 0.47 eV an atom. The model keeps such atoms on top, for another dose to remove, so a real film may be less pure, or that solid. With no Hubbard U, rev-vdW-DF2 forms CoO from its elements with a static energy of -1.58 eV, 32% less in size than r²SCAN+rVV10's -2.33, so it may miss an oxide. The precursor's carbon has no sink in the model's main runs, so any that stays shuts the face, and limits the growth by assumption. A lack of deposition by the precursor alone, or a window's upper end, is therefore no sign that it's stable. In the other limit, if its carbon can also become graphite with no barrier, which may be too easy, the precursor alone first goes on depositing at 200 °C in rev-vdW-DF2. Only bare C atoms and chains become graphite, so any other fragments can jam the face, and delay that by over 100 K. CoO leaves as fast as its vapour pressure in the model allows at 650 °C in RPBE. That rate is an upper bound, and the pressure can be several powers of ten off, so any etching, onset or end of growth there is unsure. Near or below the simulated amounts of C*, DFT's layers rebuild the face or react, so their saturation is unsure, and a real face may go on reacting.", "rev-vdW-DF2": 548.0, "r²SCAN+rVV10": 648.0, "optB88-vdW": 573.0}, {"member": "O3", "note": "None up to 923 K in RPBE. With shared crowding, none. The cycles already deposit from 523 K in rev-vdW-DF2 (solid Co3O4), 498 K in r²SCAN+rVV10 (solid Co3O4) and 523 K in optB88-vdW (solid Co3O4), and only the favouring of that solid keeps this from counting. How much of it would form wasn't calculated. At 350 °C rev-vdW-DF2 favours solid C after Co(EtCp)2, by 0.72 eV an atom; and Co3O4 after O3, by 0.81 eV an atom. The model keeps such atoms on top, for another dose to remove, so a real film may be less pure, or that solid. With O2 or O3 alone, all 12 checked published processes of Co, Cu, Ni and W gave oxides, which can't grow in these cycles, so the growth of metallic Co is probably false. With no Hubbard U, rev-vdW-DF2 forms CoO from its elements with a static energy of -1.58 eV, 32% less in size than r²SCAN+rVV10's -2.33, so it may miss an oxide. The precursor's carbon has no sink in the model's main runs, so any that stays shuts the face, and limits the growth by assumption. A lack of deposition by the precursor alone, or a window's upper end, is therefore no sign that it's stable. In the other limit, if its carbon can also become graphite with no barrier, which may be too easy, the precursor alone first goes on depositing at 200 °C in rev-vdW-DF2. Only bare C atoms and chains become graphite, so any other fragments can jam the face, and delay that by over 100 K. CoO leaves as fast as its vapour pressure in the model allows at 650 °C in RPBE. That rate is an upper bound, and the pressure can be several powers of ten off, so any etching, onset or end of growth there is unsure. Near or below the simulated amounts of C*, DFT's layers rebuild the face or react, so their saturation is unsure, and a real face may go on reacting.", "rev-vdW-DF2": 548.0, "r²SCAN+rVV10": 648.0, "optB88-vdW": 573.0}, {"member": "O3 and then H2", "note": "None up to 923 K in RPBE. With shared crowding, 573 K. The cycles already deposit from 398 K in rev-vdW-DF2 (solid C), 423 K in r²SCAN+rVV10 (solid C) and 423 K in optB88-vdW (solid C), and only the favouring of that solid keeps this from counting. How much of it would form wasn't calculated. At 275 °C rev-vdW-DF2 favours solid C after Co(EtCp)2, by 0.79 eV an atom; and Co3O4 after O3, by 0.85 eV an atom. The model keeps such atoms on top, for another dose to remove, so a real film may be less pure, or that solid. With no Hubbard U, rev-vdW-DF2 forms CoO from its elements with a static energy of -1.58 eV, 32% less in size than r²SCAN+rVV10's -2.33, so it may miss an oxide. The precursor's carbon has no sink in the model's main runs, so any that stays shuts the face, and limits the growth by assumption. A lack of deposition by the precursor alone, or a window's upper end, is therefore no sign that it's stable. In the other limit, if its carbon can also become graphite with no barrier, which may be too easy, the precursor alone first goes on depositing at 200 °C in rev-vdW-DF2. Only bare C atoms and chains become graphite, so any other fragments can jam the face, and delay that by over 100 K. CoO leaves as fast as its vapour pressure in the model allows at 650 °C in RPBE. That rate is an upper bound, and the pressure can be several powers of ten off, so any etching, onset or end of growth there is unsure. Near or below the simulated amounts of C*, DFT's layers rebuild the face or react, so their saturation is unsure, and a real face may go on reacting.", "rev-vdW-DF2": 423.0, "r²SCAN+rVV10": 448.0, "optB88-vdW": 448.0}, {"member": "chd", "note": "None up to 923 K in rev-vdW-DF2, optB88-vdW and RPBE. Perhaps lower in r²SCAN+rVV10. The precursor's carbon has no sink in the model's main runs, so any that stays shuts the face, and limits the growth by assumption. A lack of deposition by the precursor alone, or a window's upper end, is therefore no sign that it's stable. In the other limit, if its carbon can also become graphite with no barrier, which may be too easy, the precursor alone first goes on depositing at 200 °C in rev-vdW-DF2. Only bare C atoms and chains become graphite, so any other fragments can jam the face, and delay that by over 100 K. Near or below the simulated amounts of C*, DFT's layers rebuild the face or react, so their saturation is unsure, and a real face may go on reacting.", "r²SCAN+rVV10": 323.0}], "agreement": {"margin": 25.0, "all methods": {"on_each_member's_sign": {"agree": 15, "disagree": 0}, "on_each_pair's_order": {"agree": 40, "disagree": 1, "too_close_to_tell": 64}}, "r²SCAN+rVV10 against rev-vdW-DF2": {"on_each_member's_sign": {"agree": 14, "disagree": 0}, "on_each_pair's_order": {"agree": 42, "disagree": 1, "too_close_to_tell": 48}, "mean_difference": 69.6, "mean_absolute_difference_as_percent_of_the_mean_size": 13.6, "mean_absolute_difference_in_changes_between_members_as_percent_of_their_mean_size": 65.7}, "optB88-vdW against rev-vdW-DF2": {"on_each_member's_sign": {"agree": 15, "disagree": 0}, "on_each_pair's_order": {"agree": 47, "disagree": 0, "too_close_to_tell": 58}, "mean_difference": 8.33, "mean_absolute_difference_as_percent_of_the_mean_size": 4.6, "mean_absolute_difference_in_changes_between_members_as_percent_of_their_mean_size": 46.8}}}, {"quantity": "the width of the film's window of self-limited growth up to 400 °C, in K (25 for each temperature in it)", "methods_and_checks": ["Our own mean-field simulations of thermal ALD on one face of the film, every 25 °C from 50 to 650 °C, with rate constants from plane-wave DFT: rev-vdW-DF2's structures and vibrations, and each functional's single points. Doses are 10 Pa of the precursor for 2 s and 100 Pa of each co-reactant for 10 s. optB88-vdW is close kin to rev-vdW-DF2, and RPBE has no dispersion, which can give a molecule a false barrier to landing. The model has only the film's own surface and buries free carbon only where a quantity says so, so it can miss the decomposition that ends a real window. It assumes that by-products never return, so that an uphill cycle can run, that a dose of Si or B limits itself, and that just one layer of a compound film can react in a cycle, and mixes freely. It also assumes that H and a co-reactant's own species don't crowd the precursor's, though in DFT's layers they do. Many windows rest on that, so a note gives rev-vdW-DF2's value with shared crowding where it differs. Each cycle has its own list of steps, whose choice can change a carbon-bearing precursor's growth hundreds of times, and decide whether there is any. A full layer can jam, since a step's products need their whole size in it, which can give a false lack of growth. Growth can be very sensitive to those sizes: making one residue 7% smaller cut one cycle's a hundredfold, and giving fragments that differ only in H their own sizes, in place of one, moved some onsets by over 200 K, in several functionals alike. Growth counts as the film's where it's near its composition, the precursor doesn't go on depositing with its residues, and no one foreign solid stays favoured, with over one atom a nm² of its foreign elements on the face, through all the doses (in unlimited growth, the precursor's) of the last cycle, or of most of the last ones where they swing. One usually is after some dose, so a real film may be impure. Growth doesn't count as self-limited where a longer dose of the precursor, or of a co-reactant with Al or Zn, was found to raise the deposit steeply, to several layers. All four functionals put every checked deposition from a halide, a carbonyl or RuO4 too far uphill, by about half of its enthalpy's mean size, so a lack of growth, or etching, may be false even where they agree. This model missed our pass mark against published processes (70% of each outcome right, and temperatures within 50 K, better than guessing their median and 75% in order). So did an earlier version, whose cases guided its changes. It ran at its own doses, on flat faces, and is fitted to no case, but wasn't built blind to any. Growth counted, self-limited or not, at any temperature that the paper tried, unless one foreign solid stayed favoured. The figures are rev-vdW-DF2's. Its new cases are too few for a pass. Of 6 processes that grew the metal, it grew it in 3, but all of those are just old cases with one more dose. In 6 that grew an oxide or a nitride, it grew no metal, but nothing else either. For 7 precursors, its temperatures of decomposition were a mean 219 K from the published ones (42% of the absolute temperature; +162 K with its sign), or 120 K (23%; +40 K) if their carbon can become graphite, against 85 K for guessing their median. Many of the published ones are only upper bounds, and one is disputed. On the old cases, which are no test of the changes, it grew the metal in 19 of the 24 that did (RPBE in 4, and rev-vdW-DF2 in 2 if every adsorbate crowds every other), and wrongly in 3 of the 11 that didn't. It was off by 78 K (16%; +58 K) in 18 lowest reported temperatures of growth, against 47 K for guessing, and by 267 K (50%; +255 K) in 8 of decomposition, or 126 K (24%; +37 K) with graphite, against 86 K. Temperatures outside 50 to 650 °C count as those ends, and without graphite 9 of the 15 precursors didn't decompose below 650 °C. Most of the processes that grew the metal burn the ligands of Ru, Rh or Ir, and none confirms the model's growth from a chloride, or of a silicide or an aluminide. The model also missed our pass mark on published processes for Co, Cu, Ni, Pt, W and four nitrides, with no silicide or aluminide among them. They were listed beforehand, but the model was then changed after runs on closely related cycles, and a few weren't calculated. In rev-vdW-DF2 it grew the metal in 13 of 15 that did (7 if every adsorbate crowds every other, and 4 in RPBE), though two of those were only a Cu precursor's own decomposition. The count stayed at 13 until more of nitrogen's steps were added, which made it 14, but that came after these results had been seen, so the gain is no test. It grew the metal in just 2 of 12 more that had been set aside as poorer tests. It grew a conducting nitride in 2 of 10 that did, and only from 450 °C. Of 28 that gave an oxide, another nitride or nothing, it wrongly grew the conductor in 11 (4 with that crowding), and nothing in 14. With O₂ or O₃ as the only co-reactant, all 12 processes of Co, Cu, Ni and W really gave oxides, but it gave the metal in 7. It was off by a mean 122 K (23% of the absolute temperature; +89 K with its sign) in 11 lowest reported temperatures of growth, most of all on the nitrides, against 79 K for guessing their median. In 11 temperatures of decomposition, many only bounds and none on Cu or Ni, it was off by 264 K (51%; +264 K), or 135 K (26%; +84 K) with graphite, against 66 K. Those figures count as 650 °C the 2 that didn't grow below that, and the 7 that didn't decompose (1 with graphite)."], "members": [{"member": "(CH3)2NNH2", "note": "The precursor's carbon has no sink in the model's main runs, so any that stays shuts the face, and limits the growth by assumption. A lack of deposition by the precursor alone, or a window's upper end, is therefore no sign that it's stable. In the other limit, if its carbon can also become graphite with no barrier, which may be too easy, the precursor alone first goes on depositing at 200 °C in rev-vdW-DF2. Only bare C atoms and chains become graphite, so any other fragments can jam the face, and delay that by over 100 K. Near or below the simulated amounts of C*, DFT's layers rebuild the face or react, so their saturation is unsure, and a real face may go on reacting.", "rev-vdW-DF2": 0.0, "r²SCAN+rVV10": 0.0, "optB88-vdW": 0.0, "RPBE": 0.0}, {"member": "(CH3)3CNH2", "note": "The precursor's carbon has no sink in the model's main runs, so any that stays shuts the face, and limits the growth by assumption. A lack of deposition by the precursor alone, or a window's upper end, is therefore no sign that it's stable. In the other limit, if its carbon can also become graphite with no barrier, which may be too easy, the precursor alone first goes on depositing at 200 °C in rev-vdW-DF2. Only bare C atoms and chains become graphite, so any other fragments can jam the face, and delay that by over 100 K. Near or below the simulated amounts of C*, DFT's layers rebuild the face or react, so their saturation is unsure, and a real face may go on reacting.", "rev-vdW-DF2": 0.0, "r²SCAN+rVV10": 0.0, "optB88-vdW": 0.0, "RPBE": 0.0}, {"member": "CH3CH(CH3)OH", "note": "With no Hubbard U, rev-vdW-DF2 forms CoO from its elements with a static energy of -1.58 eV, 32% less in size than r²SCAN+rVV10's -2.33, so it may miss an oxide. The precursor's carbon has no sink in the model's main runs, so any that stays shuts the face, and limits the growth by assumption. A lack of deposition by the precursor alone, or a window's upper end, is therefore no sign that it's stable. In the other limit, if its carbon can also become graphite with no barrier, which may be too easy, the precursor alone first goes on depositing at 200 °C in rev-vdW-DF2. Only bare C atoms and chains become graphite, so any other fragments can jam the face, and delay that by over 100 K. Near or below the simulated amounts of C*, DFT's layers rebuild the face or react, so their saturation is unsure, and a real face may go on reacting.", "rev-vdW-DF2": 0.0, "r²SCAN+rVV10": 0.0, "optB88-vdW": 0.0, "RPBE": 0.0}, {"member": "CH3CH2I and then H2", "note": "With shared crowding, 50 K. The precursor's own deposition leaves 0 K of rev-vdW-DF2's window if its carbon can also become graphite with no barrier. At 350 °C rev-vdW-DF2 favours solid C after Co(EtCp)2, by 0.90 eV an atom; and C after CH3CH2I, by 0.97 eV an atom. The model keeps such atoms on top, for another dose to remove, so a real film may be less pure, or that solid. The precursor's carbon has no sink in the model's main runs, so any that stays shuts the face, and limits the growth by assumption. A lack of deposition by the precursor alone, or a window's upper end, is therefore no sign that it's stable. In the other limit, if its carbon can also become graphite with no barrier, which may be too easy, the precursor alone first goes on depositing at 200 °C in rev-vdW-DF2. Only bare C atoms and chains become graphite, so any other fragments can jam the face, and delay that by over 100 K. Up to 400 °C the film is etched as CoI2 in only some functionals (325 to 350 °C in r²SCAN+rVV10; 350 to 400 °C in RPBE), so that may be their error. Near or below the simulated amounts of C*, DFT's layers rebuild the face or react, so their saturation is unsure, and a real face may go on reacting.", "rev-vdW-DF2": 125.0, "r²SCAN+rVV10": 50.0, "optB88-vdW": 150.0, "RPBE": 0.0}, {"member": "CH3CH2OH", "note": "With no Hubbard U, rev-vdW-DF2 forms CoO from its elements with a static energy of -1.58 eV, 32% less in size than r²SCAN+rVV10's -2.33, so it may miss an oxide. The precursor's carbon has no sink in the model's main runs, so any that stays shuts the face, and limits the growth by assumption. A lack of deposition by the precursor alone, or a window's upper end, is therefore no sign that it's stable. In the other limit, if its carbon can also become graphite with no barrier, which may be too easy, the precursor alone first goes on depositing at 200 °C in rev-vdW-DF2. Only bare C atoms and chains become graphite, so any other fragments can jam the face, and delay that by over 100 K. Near or below the simulated amounts of C*, DFT's layers rebuild the face or react, so their saturation is unsure, and a real face may go on reacting.", "rev-vdW-DF2": 0.0, "r²SCAN+rVV10": 0.0, "optB88-vdW": 0.0, "RPBE": 0.0}, {"member": "CH3OH", "note": "With no Hubbard U, rev-vdW-DF2 forms CoO from its elements with a static energy of -1.58 eV, 32% less in size than r²SCAN+rVV10's -2.33, so it may miss an oxide. The precursor's carbon has no sink in the model's main runs, so any that stays shuts the face, and limits the growth by assumption. A lack of deposition by the precursor alone, or a window's upper end, is therefore no sign that it's stable. In the other limit, if its carbon can also become graphite with no barrier, which may be too easy, the precursor alone first goes on depositing at 200 °C in rev-vdW-DF2. Only bare C atoms and chains become graphite, so any other fragments can jam the face, and delay that by over 100 K. Near or below the simulated amounts of C*, DFT's layers rebuild the face or react, so their saturation is unsure, and a real face may go on reacting.", "rev-vdW-DF2": 0.0, "r²SCAN+rVV10": 0.0, "optB88-vdW": 0.0, "RPBE": 0.0}, {"member": "H2", "note": "With shared crowding, 175 K. The precursor's own deposition leaves 0 K of rev-vdW-DF2's window if its carbon can also become graphite with no barrier. At 350 °C rev-vdW-DF2 favours solid C after Co(EtCp)2, by 0.90 eV an atom. The model keeps such atoms on top, for another dose to remove, so a real film may be less pure, or that solid. The precursor's carbon has no sink in the model's main runs, so any that stays shuts the face, and limits the growth by assumption. A lack of deposition by the precursor alone, or a window's upper end, is therefore no sign that it's stable. In the other limit, if its carbon can also become graphite with no barrier, which may be too easy, the precursor alone first goes on depositing at 200 °C in rev-vdW-DF2. Only bare C atoms and chains become graphite, so any other fragments can jam the face, and delay that by over 100 K. Near or below the simulated amounts of C*, DFT's layers rebuild the face or react, so their saturation is unsure, and a real face may go on reacting.", "rev-vdW-DF2": 125.0, "r²SCAN+rVV10": 50.0, "optB88-vdW": 150.0, "RPBE": 0.0}, {"member": "H2O", "note": "With shared crowding, 0 K. The precursor's own deposition leaves 0 K of rev-vdW-DF2's window if its carbon can also become graphite with no barrier. At 325 °C rev-vdW-DF2 favours solid C after Co(EtCp)2, by 0.73 eV an atom; and Co3O4 after H2O, by 0.27 eV an atom. The model keeps such atoms on top, for another dose to remove, so a real film may be less pure, or that solid. With no Hubbard U, rev-vdW-DF2 forms CoO from its elements with a static energy of -1.58 eV, 32% less in size than r²SCAN+rVV10's -2.33, so it may miss an oxide. The precursor's carbon has no sink in the model's main runs, so any that stays shuts the face, and limits the growth by assumption. A lack of deposition by the precursor alone, or a window's upper end, is therefore no sign that it's stable. In the other limit, if its carbon can also become graphite with no barrier, which may be too easy, the precursor alone first goes on depositing at 200 °C in rev-vdW-DF2. Only bare C atoms and chains become graphite, so any other fragments can jam the face, and delay that by over 100 K. At 250 °C in rev-vdW-DF2 the cycles don't settle, but swing, and their mean is given. Such swings need the model's uniform layer, and may not be real. Near or below the simulated amounts of C*, DFT's layers rebuild the face or react, so their saturation is unsure, and a real face may go on reacting.", "rev-vdW-DF2": 175.0, "r²SCAN+rVV10": 75.0, "optB88-vdW": 125.0, "RPBE": 0.0}, {"member": "H2O2", "note": "With shared crowding, 0 K. The precursor's own deposition leaves 0 K of rev-vdW-DF2's window if its carbon can also become graphite with no barrier. At 325 °C rev-vdW-DF2 favours solid C after Co(EtCp)2, by 0.71 eV an atom; and Co3O4 after H2O2, by 0.18 eV an atom. The model keeps such atoms on top, for another dose to remove, so a real film may be less pure, or that solid. With no Hubbard U, rev-vdW-DF2 forms CoO from its elements with a static energy of -1.58 eV, 32% less in size than r²SCAN+rVV10's -2.33, so it may miss an oxide. The precursor's carbon has no sink in the model's main runs, so any that stays shuts the face, and limits the growth by assumption. A lack of deposition by the precursor alone, or a window's upper end, is therefore no sign that it's stable. In the other limit, if its carbon can also become graphite with no barrier, which may be too easy, the precursor alone first goes on depositing at 200 °C in rev-vdW-DF2. Only bare C atoms and chains become graphite, so any other fragments can jam the face, and delay that by over 100 K. At 250 °C in rev-vdW-DF2 the cycles don't settle, but swing, and their mean is given. Such swings need the model's uniform layer, and may not be real. Near or below the simulated amounts of C*, DFT's layers rebuild the face or react, so their saturation is unsure, and a real face may go on reacting.", "rev-vdW-DF2": 175.0, "r²SCAN+rVV10": 75.0, "optB88-vdW": 125.0, "RPBE": 0.0}, {"member": "HCHO", "note": "With no Hubbard U, rev-vdW-DF2 forms CoO from its elements with a static energy of -1.58 eV, 32% less in size than r²SCAN+rVV10's -2.33, so it may miss an oxide. The precursor's carbon has no sink in the model's main runs, so any that stays shuts the face, and limits the growth by assumption. A lack of deposition by the precursor alone, or a window's upper end, is therefore no sign that it's stable. In the other limit, if its carbon can also become graphite with no barrier, which may be too easy, the precursor alone first goes on depositing at 200 °C in rev-vdW-DF2. Only bare C atoms and chains become graphite, so any other fragments can jam the face, and delay that by over 100 K. Near or below the simulated amounts of C*, DFT's layers rebuild the face or react, so their saturation is unsure, and a real face may go on reacting.", "rev-vdW-DF2": 0.0, "r²SCAN+rVV10": 0.0, "optB88-vdW": 0.0, "RPBE": 0.0}, {"member": "HCOOH", "note": "With shared crowding, 0 K. The precursor's own deposition leaves 0 K of rev-vdW-DF2's window if its carbon can also become graphite with no barrier. At 375 °C rev-vdW-DF2 favours solid C after Co(EtCp)2, by 0.91 eV an atom. The model keeps such atoms on top, for another dose to remove, so a real film may be less pure, or that solid. With no Hubbard U, rev-vdW-DF2 forms CoO from its elements with a static energy of -1.58 eV, 32% less in size than r²SCAN+rVV10's -2.33, so it may miss an oxide. The precursor's carbon has no sink in the model's main runs, so any that stays shuts the face, and limits the growth by assumption. A lack of deposition by the precursor alone, or a window's upper end, is therefore no sign that it's stable. In the other limit, if its carbon can also become graphite with no barrier, which may be too easy, the precursor alone first goes on depositing at 200 °C in rev-vdW-DF2. Only bare C atoms and chains become graphite, so any other fragments can jam the face, and delay that by over 100 K. At 350 °C in r²SCAN+rVV10 the cycles don't settle, but swing, and their mean is given. Such swings need the model's uniform layer, and may not be real. Near or below the simulated amounts of C*, DFT's layers rebuild the face or react, so their saturation is unsure, and a real face may go on reacting.", "rev-vdW-DF2": 100.0, "r²SCAN+rVV10": 0.0, "optB88-vdW": 100.0, "RPBE": 0.0}, {"member": "HI and then H2", "note": "With shared crowding, 0 K. The precursor's own deposition leaves 0 K of rev-vdW-DF2's window if its carbon can also become graphite with no barrier. At 350 °C rev-vdW-DF2 favours solid C after Co(EtCp)2, by 0.90 eV an atom; and C after HI, by 0.70 eV an atom. The model keeps such atoms on top, for another dose to remove, so a real film may be less pure, or that solid. The precursor's carbon has no sink in the model's main runs, so any that stays shuts the face, and limits the growth by assumption. A lack of deposition by the precursor alone, or a window's upper end, is therefore no sign that it's stable. In the other limit, if its carbon can also become graphite with no barrier, which may be too easy, the precursor alone first goes on depositing at 200 °C in rev-vdW-DF2. Only bare C atoms and chains become graphite, so any other fragments can jam the face, and delay that by over 100 K. Up to 400 °C the film is etched as CoI2 in only some functionals (350 to 400 °C in r²SCAN+rVV10; 250 to 400 °C in RPBE), so that may be their error. Near or below the simulated amounts of C*, DFT's layers rebuild the face or react, so their saturation is unsure, and a real face may go on reacting.", "rev-vdW-DF2": 125.0, "r²SCAN+rVV10": 0.0, "optB88-vdW": 150.0, "RPBE": 0.0}, {"member": "N2O", "note": "With shared crowding, 0 K. The precursor's own deposition leaves 0 K of rev-vdW-DF2's window if its carbon can also become graphite with no barrier. At 350 °C rev-vdW-DF2 favours solid C after Co(EtCp)2, by 0.72 eV an atom; and Co3O4 after N2O, by 0.19 eV an atom. The model keeps such atoms on top, for another dose to remove, so a real film may be less pure, or that solid. With no Hubbard U, rev-vdW-DF2 forms CoO from its elements with a static energy of -1.58 eV, 32% less in size than r²SCAN+rVV10's -2.33, so it may miss an oxide. The precursor's carbon has no sink in the model's main runs, so any that stays shuts the face, and limits the growth by assumption. A lack of deposition by the precursor alone, or a window's upper end, is therefore no sign that it's stable. In the other limit, if its carbon can also become graphite with no barrier, which may be too easy, the precursor alone first goes on depositing at 200 °C in rev-vdW-DF2. Only bare C atoms and chains become graphite, so any other fragments can jam the face, and delay that by over 100 K. Near or below the simulated amounts of C*, DFT's layers rebuild the face or react, so their saturation is unsure, and a real face may go on reacting.", "rev-vdW-DF2": 150.0, "r²SCAN+rVV10": 75.0, "optB88-vdW": 125.0, "RPBE": 0.0}, {"member": "NH3", "note": "With shared crowding, 0 K. The precursor's own deposition leaves 0 K of rev-vdW-DF2's window if its carbon can also become graphite with no barrier. At 375 °C rev-vdW-DF2 favours solid C after Co(EtCp)2, by 0.74 eV an atom. The model keeps such atoms on top, for another dose to remove, so a real film may be less pure, or that solid. The precursor's carbon has no sink in the model's main runs, so any that stays shuts the face, and limits the growth by assumption. A lack of deposition by the precursor alone, or a window's upper end, is therefore no sign that it's stable. In the other limit, if its carbon can also become graphite with no barrier, which may be too easy, the precursor alone first goes on depositing at 200 °C in rev-vdW-DF2. Only bare C atoms and chains become graphite, so any other fragments can jam the face, and delay that by over 100 K. Near or below the simulated amounts of C*, DFT's layers rebuild the face or react, so their saturation is unsure, and a real face may go on reacting.", "rev-vdW-DF2": 25.0, "r²SCAN+rVV10": 25.0, "optB88-vdW": 50.0, "RPBE": 0.0}, {"member": "NH3 and then H2", "note": "With shared crowding, 100 K. The precursor's own deposition leaves 0 K of rev-vdW-DF2's window if its carbon can also become graphite with no barrier. At 350 °C rev-vdW-DF2 favours solid C after Co(EtCp)2, by 0.90 eV an atom; and C after NH3, by 0.58 eV an atom. The model keeps such atoms on top, for another dose to remove, so a real film may be less pure, or that solid. The precursor's carbon has no sink in the model's main runs, so any that stays shuts the face, and limits the growth by assumption. A lack of deposition by the precursor alone, or a window's upper end, is therefore no sign that it's stable. In the other limit, if its carbon can also become graphite with no barrier, which may be too easy, the precursor alone first goes on depositing at 200 °C in rev-vdW-DF2. Only bare C atoms and chains become graphite, so any other fragments can jam the face, and delay that by over 100 K. Near or below the simulated amounts of C*, DFT's layers rebuild the face or react, so their saturation is unsure, and a real face may go on reacting.", "rev-vdW-DF2": 125.0, "r²SCAN+rVV10": 50.0, "optB88-vdW": 150.0, "RPBE": 0.0}, {"member": "O2", "note": "With shared crowding, 0 K. The precursor's own deposition leaves 0 K of rev-vdW-DF2's window if its carbon can also become graphite with no barrier. At 350 °C rev-vdW-DF2 favours solid C after Co(EtCp)2, by 0.72 eV an atom; and Co3O4 after O2, by 0.69 eV an atom. The model keeps such atoms on top, for another dose to remove, so a real film may be less pure, or that solid. With O2 or O3 alone, all 12 checked published processes of Co, Cu, Ni and W gave oxides, which can't grow in these cycles, so the growth of metallic Co is probably false. With no Hubbard U, rev-vdW-DF2 forms CoO from its elements with a static energy of -1.58 eV, 32% less in size than r²SCAN+rVV10's -2.33, so it may miss an oxide. The precursor's carbon has no sink in the model's main runs, so any that stays shuts the face, and limits the growth by assumption. A lack of deposition by the precursor alone, or a window's upper end, is therefore no sign that it's stable. In the other limit, if its carbon can also become graphite with no barrier, which may be too easy, the precursor alone first goes on depositing at 200 °C in rev-vdW-DF2. Only bare C atoms and chains become graphite, so any other fragments can jam the face, and delay that by over 100 K. CoO leaves as fast as its vapour pressure in the model allows at 650 °C in RPBE. That rate is an upper bound, and the pressure can be several powers of ten off, so any etching, onset or end of growth there is unsure. Near or below the simulated amounts of C*, DFT's layers rebuild the face or react, so their saturation is unsure, and a real face may go on reacting.", "rev-vdW-DF2": 150.0, "r²SCAN+rVV10": 50.0, "optB88-vdW": 125.0, "RPBE": 0.0}, {"member": "O2 and then CH3OH", "note": "With shared crowding, 0 K. The precursor's own deposition leaves 0 K of rev-vdW-DF2's window if its carbon can also become graphite with no barrier. At 300 °C rev-vdW-DF2 favours solid C after Co(EtCp)2, by 0.85 eV an atom; and Co3O4 after O2, by 0.73 eV an atom; and C after CH3OH, by 0.45 eV an atom. The model keeps such atoms on top, for another dose to remove, so a real film may be less pure, or that solid. With no Hubbard U, rev-vdW-DF2 forms CoO from its elements with a static energy of -1.58 eV, 32% less in size than r²SCAN+rVV10's -2.33, so it may miss an oxide. The precursor's carbon has no sink in the model's main runs, so any that stays shuts the face, and limits the growth by assumption. A lack of deposition by the precursor alone, or a window's upper end, is therefore no sign that it's stable. In the other limit, if its carbon can also become graphite with no barrier, which may be too easy, the precursor alone first goes on depositing at 200 °C in rev-vdW-DF2. Only bare C atoms and chains become graphite, so any other fragments can jam the face, and delay that by over 100 K. CoO leaves as fast as its vapour pressure in the model allows at 650 °C in RPBE. That rate is an upper bound, and the pressure can be several powers of ten off, so any etching, onset or end of growth there is unsure. Near or below the simulated amounts of C*, DFT's layers rebuild the face or react, so their saturation is unsure, and a real face may go on reacting.", "rev-vdW-DF2": 225.0, "r²SCAN+rVV10": 250.0, "optB88-vdW": 250.0, "RPBE": 0.0}, {"member": "O2 and then H2", "note": "With shared crowding, 125 K. The precursor's own deposition leaves 50 K of rev-vdW-DF2's window if its carbon can also become graphite with no barrier. At 275 °C rev-vdW-DF2 favours solid C after Co(EtCp)2, by 0.79 eV an atom; and Co3O4 after O2, by 0.75 eV an atom. The model keeps such atoms on top, for another dose to remove, so a real film may be less pure, or that solid. With no Hubbard U, rev-vdW-DF2 forms CoO from its elements with a static energy of -1.58 eV, 32% less in size than r²SCAN+rVV10's -2.33, so it may miss an oxide. The precursor's carbon has no sink in the model's main runs, so any that stays shuts the face, and limits the growth by assumption. A lack of deposition by the precursor alone, or a window's upper end, is therefore no sign that it's stable. In the other limit, if its carbon can also become graphite with no barrier, which may be too easy, the precursor alone first goes on depositing at 200 °C in rev-vdW-DF2. Only bare C atoms and chains become graphite, so any other fragments can jam the face, and delay that by over 100 K. CoO leaves as fast as its vapour pressure in the model allows at 650 °C in RPBE. That rate is an upper bound, and the pressure can be several powers of ten off, so any etching, onset or end of growth there is unsure. Near or below the simulated amounts of C*, DFT's layers rebuild the face or react, so their saturation is unsure, and a real face may go on reacting.", "rev-vdW-DF2": 275.0, "r²SCAN+rVV10": 250.0, "optB88-vdW": 250.0, "RPBE": 0.0}, {"member": "O2 and then NH3", "note": "With shared crowding, 0 K. The precursor's own deposition leaves 0 K of rev-vdW-DF2's window if its carbon can also become graphite with no barrier. At 350 °C rev-vdW-DF2 favours solid C after Co(EtCp)2, by 0.72 eV an atom; and Co3O4 after O2, by 0.69 eV an atom; and Co3O4 after NH3, by 0.47 eV an atom. The model keeps such atoms on top, for another dose to remove, so a real film may be less pure, or that solid. With no Hubbard U, rev-vdW-DF2 forms CoO from its elements with a static energy of -1.58 eV, 32% less in size than r²SCAN+rVV10's -2.33, so it may miss an oxide. The precursor's carbon has no sink in the model's main runs, so any that stays shuts the face, and limits the growth by assumption. A lack of deposition by the precursor alone, or a window's upper end, is therefore no sign that it's stable. In the other limit, if its carbon can also become graphite with no barrier, which may be too easy, the precursor alone first goes on depositing at 200 °C in rev-vdW-DF2. Only bare C atoms and chains become graphite, so any other fragments can jam the face, and delay that by over 100 K. CoO leaves as fast as its vapour pressure in the model allows at 650 °C in RPBE. That rate is an upper bound, and the pressure can be several powers of ten off, so any etching, onset or end of growth there is unsure. Near or below the simulated amounts of C*, DFT's layers rebuild the face or react, so their saturation is unsure, and a real face may go on reacting.", "rev-vdW-DF2": 150.0, "r²SCAN+rVV10": 50.0, "optB88-vdW": 125.0, "RPBE": 0.0}, {"member": "O3", "note": "With shared crowding, 0 K. The precursor's own deposition leaves 0 K of rev-vdW-DF2's window if its carbon can also become graphite with no barrier. At 350 °C rev-vdW-DF2 favours solid C after Co(EtCp)2, by 0.72 eV an atom; and Co3O4 after O3, by 0.81 eV an atom. The model keeps such atoms on top, for another dose to remove, so a real film may be less pure, or that solid. With O2 or O3 alone, all 12 checked published processes of Co, Cu, Ni and W gave oxides, which can't grow in these cycles, so the growth of metallic Co is probably false. With no Hubbard U, rev-vdW-DF2 forms CoO from its elements with a static energy of -1.58 eV, 32% less in size than r²SCAN+rVV10's -2.33, so it may miss an oxide. The precursor's carbon has no sink in the model's main runs, so any that stays shuts the face, and limits the growth by assumption. A lack of deposition by the precursor alone, or a window's upper end, is therefore no sign that it's stable. In the other limit, if its carbon can also become graphite with no barrier, which may be too easy, the precursor alone first goes on depositing at 200 °C in rev-vdW-DF2. Only bare C atoms and chains become graphite, so any other fragments can jam the face, and delay that by over 100 K. CoO leaves as fast as its vapour pressure in the model allows at 650 °C in RPBE. That rate is an upper bound, and the pressure can be several powers of ten off, so any etching, onset or end of growth there is unsure. Near or below the simulated amounts of C*, DFT's layers rebuild the face or react, so their saturation is unsure, and a real face may go on reacting.", "rev-vdW-DF2": 150.0, "r²SCAN+rVV10": 50.0, "optB88-vdW": 125.0, "RPBE": 0.0}, {"member": "O3 and then H2", "note": "With shared crowding, 125 K. The precursor's own deposition leaves 50 K of rev-vdW-DF2's window if its carbon can also become graphite with no barrier. At 275 °C rev-vdW-DF2 favours solid C after Co(EtCp)2, by 0.79 eV an atom; and Co3O4 after O3, by 0.85 eV an atom. The model keeps such atoms on top, for another dose to remove, so a real film may be less pure, or that solid. With no Hubbard U, rev-vdW-DF2 forms CoO from its elements with a static energy of -1.58 eV, 32% less in size than r²SCAN+rVV10's -2.33, so it may miss an oxide. The precursor's carbon has no sink in the model's main runs, so any that stays shuts the face, and limits the growth by assumption. A lack of deposition by the precursor alone, or a window's upper end, is therefore no sign that it's stable. In the other limit, if its carbon can also become graphite with no barrier, which may be too easy, the precursor alone first goes on depositing at 200 °C in rev-vdW-DF2. Only bare C atoms and chains become graphite, so any other fragments can jam the face, and delay that by over 100 K. CoO leaves as fast as its vapour pressure in the model allows at 650 °C in RPBE. That rate is an upper bound, and the pressure can be several powers of ten off, so any etching, onset or end of growth there is unsure. Near or below the simulated amounts of C*, DFT's layers rebuild the face or react, so their saturation is unsure, and a real face may go on reacting.", "rev-vdW-DF2": 275.0, "r²SCAN+rVV10": 250.0, "optB88-vdW": 250.0, "RPBE": 0.0}, {"member": "chd", "note": "The precursor's carbon has no sink in the model's main runs, so any that stays shuts the face, and limits the growth by assumption. A lack of deposition by the precursor alone, or a window's upper end, is therefore no sign that it's stable. In the other limit, if its carbon can also become graphite with no barrier, which may be too easy, the precursor alone first goes on depositing at 200 °C in rev-vdW-DF2. Only bare C atoms and chains become graphite, so any other fragments can jam the face, and delay that by over 100 K. Near or below the simulated amounts of C*, DFT's layers rebuild the face or react, so their saturation is unsure, and a real face may go on reacting.", "rev-vdW-DF2": 0.0, "r²SCAN+rVV10": 25.0, "optB88-vdW": 0.0, "RPBE": 0.0}], "agreement": {"margin": 25.0, "all methods but RPBE": {"on_each_member's_sign": {"agree": 12, "disagree": 0, "too_close_to_tell": 10}, "on_each_pair's_order": {"agree": 117, "disagree": 0, "too_close_to_tell": 114}}, "all methods": {"on_each_member's_sign": {"agree": 0, "disagree": 0, "too_close_to_tell": 22}, "on_each_pair's_order": {"agree": 0, "disagree": 0, "too_close_to_tell": 231}}, "r²SCAN+rVV10 against rev-vdW-DF2": {"on_each_member's_sign": {"agree": 12, "disagree": 0, "too_close_to_tell": 10}, "on_each_pair's_order": {"agree": 125, "disagree": 0, "too_close_to_tell": 106}, "mean_difference": -46.6, "mean_absolute_difference_as_percent_of_the_mean_size": 47.9, "mean_absolute_difference_in_changes_between_members_as_percent_of_their_mean_size": 55.0}, "optB88-vdW against rev-vdW-DF2": {"on_each_member's_sign": {"agree": 14, "disagree": 0, "too_close_to_tell": 8}, "on_each_pair's_order": {"agree": 145, "disagree": 0, "too_close_to_tell": 86}, "mean_difference": -4.55, "mean_absolute_difference_as_percent_of_the_mean_size": 17.0, "mean_absolute_difference_in_changes_between_members_as_percent_of_their_mean_size": 26.0}, "RPBE against rev-vdW-DF2": {"on_each_member's_sign": {"agree": 0, "disagree": 0, "too_close_to_tell": 22}, "on_each_pair's_order": {"agree": 0, "disagree": 0, "too_close_to_tell": 231}, "mean_difference": -107.0, "mean_absolute_difference_as_percent_of_the_mean_size": 100.0, "mean_absolute_difference_in_changes_between_members_as_percent_of_their_mean_size": 100.0}}}]}